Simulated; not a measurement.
{"formula": "Nb5GaGe2", "space_group": "I4/mcm", "property": "orbital make-up of the electronic states", "method": {"name": "r²SCAN, with Löwdin's projections of the states", "program": "our DFT code", "known_error": "In our tests on 61 crystals, our DFT code and VASP agreed within 0.05 eV on a centre and 1 point on a share nine times in ten, but another choice of orbitals often changes a share by 10 to 60% of itself, and typically moves a centre by 0.1 eV, or by 0.3 for an early metal's d and 0.7 for a metal's p."}, "notes": ["Our DFT code projects the states on free atoms' orbitals, made orthogonal by Löwdin's method, and our own script averages over energy, so counts and shares are approximate.", "A shell's centre is the mean energy of the middle 80% of its filled states, over all its element's atoms, and its marks are the means around their 10% and 90% points. Its count includes its share of the bonds, so a formally empty shell has one too.", "Energies are from the Fermi level, and states are counted down to −17 eV. A shell may have gaps between its marks, so its centre is a mean and needn't be a level. Weight in a distant band can pull a mark far out, and the centre too.", "Densities of states are of both spins, and are converged to about 5%, except beside narrow peaks and in dips. Those at the Fermi level are averaged over about 0.1 eV, so beside a steep edge they take in its tail.", "The rest of the states lies in shells that aren't named, such as most elements' outer s, or in no orbital, as between the atoms. Most metals' empty p shells aren't projected on, so their neighbours' counts and shares take in part of that weight."], "structure": {"cell": {"a": 10.221, "c": 5.111}, "sites": [["Nb", "4b", 0, 0.5, 0.25], ["Nb", "16k", 0.0764, 0.2223, 0], ["Ga", "4a", 0, 0, 0.25], ["Ge", "8h", 0.1649, 0.6649, 0]], "relaxed_in": "r²SCAN", "starting_structure": "a guess, made by putting other elements into another crystal's structure, and relaxing or resizing it with learned potentials"}, "values": {"filled_shells": {"Nb 4d": {"electrons_per_atom": 4.3, "centre_eV": -2.15, "lower_mark_eV": -5.4, "upper_mark_eV": -0.5}, "Ga 4s": {"electrons_per_atom": 1.0, "centre_eV": -7.31, "lower_mark_eV": -9.0, "upper_mark_eV": -3.2}, "Ga 4p": {"electrons_per_atom": 2.3, "centre_eV": -3.19, "lower_mark_eV": -7.1, "upper_mark_eV": -1.2}, "Ge 4s": {"electrons_per_atom": 1.2, "centre_eV": -9.36, "lower_mark_eV": -10.2, "upper_mark_eV": -6.5}, "Ge 4p": {"electrons_per_atom": 2.9, "centre_eV": -3.38, "lower_mark_eV": -5.1, "upper_mark_eV": -1.5}}, "states_at_the_fermi_level_per_eV_per_atom": 0.61, "mean_states_per_eV_per_atom_in_ranges_from_the_fermi_level": {"−1.5 to 0 eV": 0.8, "−0.3 to 0 eV": 0.7, "0 to 0.3 eV": 0.46, "0 to 1.5 eV": 0.51}, "shares_at_the_fermi_level_percent": {"Nb 4d": 87, "Ge 4p": 5, "Ga 4p": 3, "Ge 4s": 1, "the rest": 5}, "states_at_the_fermi_level_per_eV_per_atom_of_its_element": {"Nb 4d": 0.85, "Ga 4s": 0.014, "Ga 4p": 0.14, "Ge 4s": 0.017, "Ge 4p": 0.11}}, "ground_state": {"method": "r²SCAN", "program": "our DFT code", "energy_above_hull_meV_per_atom": 0, "magnetic_order": "none"}, "notes_on_the_results": {"notes": ["Within 1.5 eV of the Fermi level the density of states, per eV and atom and averaged over about 0.1 eV, is highest (1.18) at −1.30 eV. Within 1.5 eV of the Fermi level it is lowest (0.41) at +0.30 eV."]}, "run_times": {"this_property": ["Our DFT code, r²SCAN single point with density of states (16 atoms, 8×8×8 k-mesh, 15×15×15 k-mesh for the density of states): 71 s on 16 vCPUs (AMD EPYC)."]}}